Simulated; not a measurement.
{"series": "Wet etching by HO₂⁻, keeping its O–O bond, with 3 further water molecules: Si–H, with H or SiH₃ on the centre", "what_changes": "the number of SiH₃ groups on the centre", "about": "These values are gathered from the members' own records, and the series may have further members that aren't given here. A pair of members is compared in the methods that have both. The methods disagree on it if two put it in opposite orders, each by more than any stated margin, and it's otherwise too close to tell if one is within that margin. Signs are counted likewise. A percentage is null where the mean size is within the margin. Agreement between methods doesn't show that they're right.", "quantities": [{"quantity": "the free-energy barrier at 25 °C, in kJ/mol, as the largest rise from the separate reactants, their complex or an intermediate", "methods_and_checks": ["Each cluster is a free molecule, whose name gives the bond that breaks after a dash, or as atoms 1 and 2 of its SMILES, and one step's rate isn't a film's etch rate. The functionals' values are def2-TZVPD single points by PySCF 2.15.1, in SMD water unless another continuum is named, on B3LYP-D4's structures, which a learned potential proposed, and with B3LYP-D4's vibrations. Any CCSD(T) is Psi4 1.11's DLPNO, with MP2's correction to the basis limit and ωB97M-V's solvation. The separate reactants are the cluster alone, and the etchant with its waters, each at 1 mol/L but for water, which is pure. Every method's barrier is along the path whose top is the lowest found by ωB97M-V, though it may start from a minimum beside that path, and every method's highest free energy is on that same path, which needn't be the lowest by the other methods. These calculations missed their check against measurements. ωB97M-V's barriers are 13 kJ/mol (17%) off on average for molecules in water, and order 49 of 53 clearly different pairs rightly, but its differences are about as far off as the measured ones are large. Against films' etch rates it's 27 kJ/mol (30%) off for Si, Ge and their compounds, and 44 (54%) too low for metals' oxides. It orders only 24 of 35 clear pairs of films rightly, and wrongly makes nitride faster than silica in dilute HF, and Ge slower than Si in H₂O₂."], "members": [{"member": "SiH(SiH₃)₂–H", "note": "Associative.", "ωB97M-V": 89.1, "PBE0-D3(BJ)": 78.4, "r²SCAN-D4": 67.5, "LC-ωPBE-D3(BJ)": 93.9, "CCSD(T)": 95.0, "ωB97M-V in C-PCM": 81.9}, {"member": "Si(SiH₃)₃–H", "note": "Associative.", "ωB97M-V": 97.2, "PBE0-D3(BJ)": 87.4, "r²SCAN-D4": 74.3, "LC-ωPBE-D3(BJ)": 104.0, "CCSD(T)": 103.5, "ωB97M-V in C-PCM": 89.6}], "agreement": {"margin": 4.0, "all methods": {"on_each_member's_sign": {"agree": 2, "disagree": 0}, "on_each_pair's_order": {"agree": 1, "disagree": 0}}, "PBE0-D3(BJ) against ωB97M-V": {"on_each_member's_sign": {"agree": 2, "disagree": 0}, "on_each_pair's_order": {"agree": 1, "disagree": 0}, "mean_difference": -10.2, "mean_absolute_difference_as_percent_of_the_mean_size": 11.0, "mean_absolute_difference_in_changes_between_members_as_percent_of_their_mean_size": 11.1}, "r²SCAN-D4 against ωB97M-V": {"on_each_member's_sign": {"agree": 2, "disagree": 0}, "on_each_pair's_order": {"agree": 1, "disagree": 0}, "mean_difference": -22.2, "mean_absolute_difference_as_percent_of_the_mean_size": 23.9, "mean_absolute_difference_in_changes_between_members_as_percent_of_their_mean_size": 16.0}, "LC-ωPBE-D3(BJ) against ωB97M-V": {"on_each_member's_sign": {"agree": 2, "disagree": 0}, "on_each_pair's_order": {"agree": 1, "disagree": 0}, "mean_difference": 5.8, "mean_absolute_difference_as_percent_of_the_mean_size": 6.2, "mean_absolute_difference_in_changes_between_members_as_percent_of_their_mean_size": 24.7}, "CCSD(T) against ωB97M-V": {"on_each_member's_sign": {"agree": 2, "disagree": 0}, "on_each_pair's_order": {"agree": 1, "disagree": 0}, "mean_difference": 6.1, "mean_absolute_difference_as_percent_of_the_mean_size": 6.5, "mean_absolute_difference_in_changes_between_members_as_percent_of_their_mean_size": 4.9}, "ωB97M-V in C-PCM against ωB97M-V": {"on_each_member's_sign": {"agree": 2, "disagree": 0}, "on_each_pair's_order": {"agree": 1, "disagree": 0}, "mean_difference": -7.4, "mean_absolute_difference_as_percent_of_the_mean_size": 7.9, "mean_absolute_difference_in_changes_between_members_as_percent_of_their_mean_size": 4.9}}}, {"quantity": "the path's highest free energy above the separate reactants at 25 °C, in kJ/mol", "methods_and_checks": ["Each cluster is a free molecule, whose name gives the bond that breaks after a dash, or as atoms 1 and 2 of its SMILES, and one step's rate isn't a film's etch rate. The functionals' values are def2-TZVPD single points by PySCF 2.15.1, in SMD water unless another continuum is named, on B3LYP-D4's structures, which a learned potential proposed, and with B3LYP-D4's vibrations. Any CCSD(T) is Psi4 1.11's DLPNO, with MP2's correction to the basis limit and ωB97M-V's solvation. The separate reactants are the cluster alone, and the etchant with its waters, each at 1 mol/L but for water, which is pure. Every method's barrier is along the path whose top is the lowest found by ωB97M-V, though it may start from a minimum beside that path, and every method's highest free energy is on that same path, which needn't be the lowest by the other methods. These calculations missed their check against measurements. ωB97M-V's barriers are 13 kJ/mol (17%) off on average for molecules in water, and order 49 of 53 clearly different pairs rightly, but its differences are about as far off as the measured ones are large. Against films' etch rates it's 27 kJ/mol (30%) off for Si, Ge and their compounds, and 44 (54%) too low for metals' oxides. It orders only 24 of 35 clear pairs of films rightly, and wrongly makes nitride faster than silica in dilute HF, and Ge slower than Si in H₂O₂."], "members": [{"member": "SiH(SiH₃)₂–H", "ωB97M-V": 89.1, "PBE0-D3(BJ)": 78.4, "r²SCAN-D4": 67.5, "LC-ωPBE-D3(BJ)": 93.9, "CCSD(T)": 95.0, "ωB97M-V in C-PCM": 81.9}, {"member": "Si(SiH₃)₃–H", "ωB97M-V": 97.2, "PBE0-D3(BJ)": 87.4, "r²SCAN-D4": 74.3, "LC-ωPBE-D3(BJ)": 104.0, "CCSD(T)": 103.5, "ωB97M-V in C-PCM": 89.6}], "agreement": {"margin": 4.0, "all methods": {"on_each_member's_sign": {"agree": 2, "disagree": 0}, "on_each_pair's_order": {"agree": 1, "disagree": 0}}, "PBE0-D3(BJ) against ωB97M-V": {"on_each_member's_sign": {"agree": 2, "disagree": 0}, "on_each_pair's_order": {"agree": 1, "disagree": 0}, "mean_difference": -10.2, "mean_absolute_difference_as_percent_of_the_mean_size": 11.0, "mean_absolute_difference_in_changes_between_members_as_percent_of_their_mean_size": 11.1}, "r²SCAN-D4 against ωB97M-V": {"on_each_member's_sign": {"agree": 2, "disagree": 0}, "on_each_pair's_order": {"agree": 1, "disagree": 0}, "mean_difference": -22.2, "mean_absolute_difference_as_percent_of_the_mean_size": 23.9, "mean_absolute_difference_in_changes_between_members_as_percent_of_their_mean_size": 16.0}, "LC-ωPBE-D3(BJ) against ωB97M-V": {"on_each_member's_sign": {"agree": 2, "disagree": 0}, "on_each_pair's_order": {"agree": 1, "disagree": 0}, "mean_difference": 5.8, "mean_absolute_difference_as_percent_of_the_mean_size": 6.2, "mean_absolute_difference_in_changes_between_members_as_percent_of_their_mean_size": 24.7}, "CCSD(T) against ωB97M-V": {"on_each_member's_sign": {"agree": 2, "disagree": 0}, "on_each_pair's_order": {"agree": 1, "disagree": 0}, "mean_difference": 6.1, "mean_absolute_difference_as_percent_of_the_mean_size": 6.5, "mean_absolute_difference_in_changes_between_members_as_percent_of_their_mean_size": 4.9}, "ωB97M-V in C-PCM against ωB97M-V": {"on_each_member's_sign": {"agree": 2, "disagree": 0}, "on_each_pair's_order": {"agree": 1, "disagree": 0}, "mean_difference": -7.4, "mean_absolute_difference_as_percent_of_the_mean_size": 7.9, "mean_absolute_difference_in_changes_between_members_as_percent_of_their_mean_size": 4.9}}}]}